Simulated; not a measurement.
{"material": "F-43m InAs(110) on P4/nmm BaHBr(001)", "family": "junctions of semiconductors and insulators", "design": {"substrate": "BaHBr", "film": "InAs", "fit": 1}, "method": "One abrupt interface between two stoichiometric slabs in vacuum, at 0 K, with the film strained to the substrate. Indices are on the axes of each space group's standard setting. Each crystal was relaxed beforehand in r²SCAN+rVV10 in VASP. The learned potential PET-MAD ranked its faces and endings, and with D3 chose the arrangement, and but for magnetic metals and some other magnets set the film's thinning and inner displacements and each slab's far face, which DFT holds as they are. r²SCAN+rVV10 in our DFT code (PAW, 480 eV, dipole correction) relaxed up to 6 Å on each side of the interface, and the same atoms of each slab alone, for up to three pairs of endings. The values are those of the pair with the highest work of separation less the cost of its two cuts, which is the potential's less what the bare slabs gain in DFT. Band edges are those of the unstrained bulk crystals in HSE06, plus any spin–orbit shift from r²SCAN in VASP, lined up by the atoms' potentials in each slab's middle, and followed to the interface along any field there.", "check_against_measurements": {"summary": "The valence offsets were compared with published measurements on 103 pairs, whatever face was measured, and the conduction offsets on 40, many of them derived from measured gaps. They were 0.91 and 0.93 eV off (root mean square). Half of the valence offsets were within 0.38 eV, but 19 missed by over 1 eV, and the worst by 3.9 eV. Sorted afterwards, those with a face that is said to be made neutral by a partly filled plane, or with a warning of a field, did no better than predicting no change, and those with a gap of over 6 eV were about 1.2 eV off. The work and the dipole are unchecked. About a fifth of the library was added after this comparison: most of its magnets, ordered alloys and semimetals, every crystal of over 24 atoms, and those with Pr, Nd or a noble gas.", "properties": {"valence offset": {"bar": "missed, with a mean error in a change of 0.92 eV, against a bar of 0.35 and 1.76 for predicting no change", "least_change_taken_as_resolved": "0.95 eV"}, "conduction offset": {"bar": "missed, with a mean error in a change of 0.70 eV, against a bar of 0.35 and 1.42 for predicting no change", "least_change_taken_as_resolved": "0.95 eV"}}}, "known_limit": "Our DFT code often warns that a k-mesh, which is shifted off Γ, lacks the crystal's symmetry. For 107 bulk crystals with that warning, the HSE06 gaps were within 0.1 eV of VASP's. Its effect on the slabs is untested.", "warnings": ["Nothing tests how far the two crystals would react in time, or whether this interface could be grown. Other faces, endings or oxygen contents can give very different values."], "caution": "Some of these results are doubtful; see the notes after them.", "substrate": {"formula": "BaHBr", "space_group": "P4/nmm", "lattice_lengths_A": [4.518, 4.518, 7.338], "face": "(001)", "cells_in_the_ending": 1, "outer_planes_before_relaxing": "Br, Ba at 1.1 Å, H₂ at 2.5 Å", "on_the_relaxed_bare_face": "each element's outermost atom lies at a depth of 0.0 Å for Br, 1.2 Å for Ba and 2.6 Å for H", "hse06_gap_eV": 4.08, "r2scan_rvv10_gap_without_spin_orbit_coupling_eV": 3.44, "spin_orbit_coupling_included": true, "bare_ionisation_energy_eV": 6.38, "bare_electron_affinity_eV": 2.3}, "film": {"formula": "InAs", "space_group": "F-43m", "lattice_lengths_A": [6.088, 6.088, 6.088], "face": "(110)", "cells_in_the_ending": 1, "outer_planes_before_relaxing": "InAs, InAs at 2.2 Å", "on_the_relaxed_bare_face": "each element's outermost atom lies at a depth of 0.0 Å for As and 0.7 Å for In", "note": "The lattice lengths are the unstrained crystal's, and the bare levels the strained film's.", "hse06_gap_eV": 0.29, "r2scan_rvv10_gap_without_spin_orbit_coupling_eV": 0.12, "spin_orbit_coupling_included": true, "bare_ionisation_energy_eV": 5.19, "bare_electron_affinity_eV": 4.9}, "fit": "3 cells of InAs(110) on 4 of BaHBr(001), with [001] along [110], in 81.6 Å² and 138 atoms; the film is strained by +5.0% and −1.1% in the plane and −1.8% along its normal", "values": {"valence_offset_eV": 1.16, "conduction_offset_eV": -2.63, "work_of_separation_J_per_m2": 0.2, "shortest_distance_across_A": 3.11, "interface_dipole_eV": -0.03, "alignment": "straddling (type I), with the lower conduction edge in InAs and the higher valence edge in InAs"}, "standard_errors": {}, "definitions": {"valence_offset_eV": "The film's valence edge less the substrate's.", "conduction_offset_eV": "The film's conduction edge less the substrate's.", "work_of_separation_J_per_m2": "The energy to part the interface into two relaxed slabs, with the film still strained.", "shortest_distance_across_A": "The shortest distance between an atom of the substrate and one of the film.", "interface_dipole_eV": "How far joining raises the film's levels against the substrate's, from where a common vacuum level puts them."}, "search": ["the learned potential PET-MAD, with D3's dispersion, relaxed 32 placings, and has a work of separation of 0.23 J/m² for this one", "BaHBr ends, before relaxing and in one cell of its face, in Br, Ba at 1.1 Å, H₂ at 2.5 Å", "InAs ends, before relaxing and in one cell of its face, in InAs, InAs at 2.2 Å"], "other_endings": [], "bonding": "shortest distance across 3.11 Å (In–Br, the film's atom first); contacts within 1.17 times their covalent radii and 0.7 Å of both atoms' shortest: none", "structure": {"cell_A": [[4.518, 4.518, 0.0], [-9.036, 9.036, 0.0], [0.0, 0.0, 57.6]], "symbols": "Br Ba H H Ba Br Br Ba H H Ba Br Br Ba H H Ba Br Br Ba H H Ba Br Br Ba H H Ba Br Br Ba H H Ba Br Br Ba H H Ba Br Br Ba H H Ba Br Br Ba H H Ba Br Br Ba H H Ba Br Br Ba H H Ba Br Br Ba H H Ba Br In As In As In As In As In As In As In As In As In As In As In As In As In As In As In As In As In As In As In As In As In As In As In As In As In As In As In As In As In As In As In As In As In As", "substrate_atoms": 72, "positions_from_the_learned_potential_A": [[-2.26, 4.52, 6.83], [-4.52, 6.78, 8.01], [0.0, 9.04, 9.42], [-2.26, 6.78, 9.42], [-2.26, 4.52, 10.84], [-4.52, 6.78, 11.92], [-2.26, 4.52, 14.21], [-4.52, 6.78, 15.31], [-4.52, 4.52, 16.74], [-2.26, 6.78, 16.74], [-2.26, 4.52, 18.16], [-4.52, 6.78, 19.26], [-2.26, 4.52, 21.55], [-4.51, 6.78, 22.72], [0.02, 8.98, 24.11], [-2.21, 6.75, 24.09], [-2.29, 4.49, 25.66], [-4.53, 6.89, 26.26], [-2.26, 9.04, 6.83], [-4.52, 11.3, 8.01], [-4.52, 9.04, 9.42], [-2.26, 11.29, 9.42], [-2.26, 9.04, 10.84], [-4.52, 11.29, 11.92], [-2.26, 9.04, 14.21], [-4.52, 11.29, 15.31], [-4.52, 9.04, 16.74], [-6.78, 6.78, 16.74], [-2.26, 9.04, 18.16], [-4.52, 11.29, 19.26], [-2.26, 9.04, 21.55], [-4.52, 11.29, 22.65], [-4.5, 9.06, 24.0], [-2.29, 11.28, 24.03], [-2.25, 9.05, 25.45], [-4.59, 11.23, 26.51], [-6.78, 9.04, 6.83], [0.0, 2.26, 8.01], [-4.52, 13.55, 9.42], [2.25, 2.26, 9.42], [-6.78, 9.04, 10.84], [0.0, 2.26, 11.92], [-6.78, 9.04, 14.21], [0.0, 2.26, 15.31], [0.0, 0.0, 16.74], [2.26, 2.26, 16.74], [-6.78, 9.04, 18.16], [0.0, 2.26, 19.26], [-6.78, 9.04, 21.55], [-0.0, 2.27, 22.72], [-4.53, 13.52, 24.02], [-6.75, 11.31, 24.0], [-6.8, 9.01, 25.49], [0.11, 2.25, 26.24], [2.26, 4.52, 6.83], [0.0, 6.78, 8.01], [0.0, 4.52, 9.42], [2.25, 6.78, 9.42], [2.25, 4.52, 10.84], [0.0, 6.78, 11.92], [2.26, 4.52, 14.21], [0.0, 6.78, 15.31], [0.0, 4.52, 16.74], [-2.26, 2.26, 16.74], [2.26, 4.52, 18.16], [0.0, 6.78, 19.26], [2.26, 4.52, 21.55], [-0.01, 6.77, 22.65], [-0.02, 4.57, 24.08], [2.2, 6.8, 24.1], [2.27, 4.53, 25.44], [-0.08, 6.68, 26.76], [3.69, 4.38, 50.03], [-1.4, 2.29, 50.77], [-0.39, 3.31, 48.53], [2.24, 2.93, 48.42], [3.39, 4.09, 46.29], [-1.5, 2.21, 46.35], [-0.4, 3.32, 44.22], [2.23, 2.94, 44.22], [0.35, 7.09, 42.1], [-1.53, 2.19, 42.11], [-0.4, 3.32, 39.99], [-0.78, 5.95, 39.99], [3.37, 4.08, 37.88], [-1.53, 2.19, 37.88], [-0.4, 3.32, 35.77], [2.23, 2.94, 35.77], [3.39, 4.08, 33.7], [-1.52, 2.19, 33.65], [-0.41, 3.27, 31.49], [2.24, 2.95, 31.54], [3.71, 4.38, 29.93], [-1.51, 2.29, 29.27], [0.68, 7.39, 50.03], [-4.42, 5.31, 50.77], [-3.4, 6.32, 48.53], [-0.78, 5.94, 48.42], [0.37, 7.1, 46.29], [-4.52, 5.22, 46.35], [-3.41, 6.33, 44.22], [-0.78, 5.95, 44.22], [-2.66, 10.1, 42.1], [-4.54, 5.2, 42.11], [-3.41, 6.33, 39.99], [-3.79, 8.97, 39.99], [0.35, 7.09, 37.88], [-4.54, 5.2, 37.88], [-3.41, 6.33, 35.77], [-0.78, 5.95, 35.77], [0.37, 7.09, 33.7], [-4.53, 5.21, 33.64], [-3.44, 6.31, 31.48], [-0.84, 5.88, 31.62], [0.55, 7.27, 29.97], [-4.42, 5.2, 29.26], [-2.34, 10.4, 50.03], [-7.43, 8.32, 50.77], [-6.41, 9.34, 48.53], [-3.79, 8.95, 48.42], [-2.64, 10.11, 46.29], [-7.53, 8.23, 46.35], [-6.42, 9.35, 44.22], [-3.79, 8.97, 44.22], [3.37, 4.08, 42.1], [-7.56, 8.21, 42.11], [-6.42, 9.35, 39.99], [2.23, 2.94, 39.99], [-2.66, 10.1, 37.88], [-7.56, 8.21, 37.88], [-6.42, 9.35, 35.77], [-3.79, 8.97, 35.77], [-2.64, 10.11, 33.7], [-7.52, 8.23, 33.61], [-6.38, 9.37, 31.48], [-3.76, 8.96, 31.55], [-2.33, 10.43, 29.92], [-7.37, 8.38, 29.22]], "relaxed_positions_A": [[-2.26, 4.52, 6.83], [-4.52, 6.78, 8.01], [0.0, 9.04, 9.42], [-2.26, 6.78, 9.42], [-2.26, 4.52, 10.84], [-4.52, 6.78, 11.92], [-2.26, 4.52, 14.21], [-4.52, 6.78, 15.31], [-4.52, 4.52, 16.74], [-2.26, 6.78, 16.74], [-2.26, 4.52, 18.16], [-4.52, 6.78, 19.26], [-2.26, 4.52, 21.55], [-4.51, 6.77, 22.7], [0.02, 8.96, 24.1], [-2.18, 6.75, 24.09], [-2.28, 4.5, 25.58], [-4.52, 6.87, 26.3], [-2.26, 9.04, 6.83], [-4.52, 11.3, 8.01], [-4.52, 9.04, 9.42], [-2.26, 11.29, 9.42], [-2.26, 9.04, 10.84], [-4.52, 11.29, 11.92], [-2.26, 9.04, 14.21], [-4.52, 11.29, 15.31], [-4.52, 9.04, 16.74], [-6.78, 6.78, 16.74], [-2.26, 9.04, 18.16], [-4.52, 11.29, 19.26], [-2.26, 9.04, 21.55], [-4.52, 11.29, 22.6], [-4.5, 9.07, 24.0], [-2.3, 11.28, 24.02], [-2.26, 9.06, 25.43], [-4.59, 11.23, 26.6], [-6.78, 9.04, 6.83], [0.0, 2.26, 8.01], [-4.52, 13.55, 9.42], [2.25, 2.26, 9.42], [-6.78, 9.04, 10.84], [0.0, 2.26, 11.92], [-6.78, 9.04, 14.21], [0.0, 2.26, 15.31], [0.0, 0.0, 16.74], [2.26, 2.26, 16.74], [-6.78, 9.04, 18.16], [0.0, 2.26, 19.26], [-6.78, 9.04, 21.55], [-0.0, 2.27, 22.7], [-4.53, 13.52, 24.02], [-6.74, 11.31, 24.0], [-6.79, 9.02, 25.45], [0.1, 2.26, 26.28], [2.26, 4.52, 6.83], [0.0, 6.78, 8.01], [0.0, 4.52, 9.42], [2.25, 6.78, 9.42], [2.25, 4.52, 10.84], [0.0, 6.78, 11.92], [2.26, 4.52, 14.21], [0.0, 6.78, 15.31], [0.0, 4.52, 16.74], [-2.26, 2.26, 16.74], [2.26, 4.52, 18.16], [0.0, 6.78, 19.26], [2.26, 4.52, 21.55], [-0.0, 6.77, 22.6], [-0.03, 4.6, 24.09], [2.18, 6.8, 24.09], [2.28, 4.52, 25.42], [-0.08, 6.68, 26.92], [3.69, 4.37, 50.08], [-1.4, 2.28, 50.82], [-0.39, 3.3, 48.58], [2.24, 2.91, 48.47], [3.39, 4.07, 46.34], [-1.5, 2.2, 46.4], [-0.4, 3.31, 44.27], [2.23, 2.93, 44.27], [0.36, 7.08, 42.16], [-1.53, 2.18, 42.16], [-0.4, 3.31, 40.04], [-0.78, 5.94, 40.04], [3.37, 4.07, 37.93], [-1.53, 2.18, 37.93], [-0.4, 3.31, 35.82], [2.23, 2.93, 35.82], [3.38, 4.08, 33.73], [-1.52, 2.18, 33.7], [-0.43, 3.27, 31.52], [2.23, 2.95, 31.6], [3.71, 4.37, 29.97], [-1.49, 2.28, 29.31], [0.68, 7.38, 50.08], [-4.42, 5.3, 50.82], [-3.4, 6.31, 48.58], [-0.78, 5.93, 48.47], [0.37, 7.09, 46.34], [-4.52, 5.21, 46.4], [-3.41, 6.32, 44.27], [-0.78, 5.94, 44.27], [-2.66, 10.09, 42.16], [-4.54, 5.19, 42.16], [-3.41, 6.32, 40.04], [-3.79, 8.96, 40.04], [0.36, 7.08, 37.93], [-4.54, 5.19, 37.93], [-3.41, 6.32, 35.82], [-0.78, 5.94, 35.82], [0.36, 7.08, 33.72], [-4.54, 5.2, 33.7], [-3.45, 6.3, 31.52], [-0.84, 5.89, 31.64], [0.54, 7.26, 29.91], [-4.43, 5.24, 29.31], [-2.34, 10.39, 50.08], [-7.43, 8.31, 50.82], [-6.41, 9.33, 48.58], [-3.79, 8.94, 48.47], [-2.64, 10.1, 46.34], [-7.53, 8.22, 46.4], [-6.42, 9.34, 44.27], [-3.79, 8.96, 44.27], [3.37, 4.07, 42.16], [-7.56, 8.2, 42.16], [-6.42, 9.34, 40.04], [2.23, 2.93, 40.04], [-2.66, 10.09, 37.93], [-7.56, 8.2, 37.93], [-6.42, 9.34, 35.82], [-3.79, 8.96, 35.82], [-2.65, 10.11, 33.73], [-7.53, 8.23, 33.67], [-6.38, 9.37, 31.53], [-3.77, 8.96, 31.6], [-2.34, 10.44, 29.97], [-7.37, 8.39, 29.28]], "largest_force_eV_per_A": 0.06}, "notes_on_the_results": {"warnings": ["r²SCAN all but closes InAs's gap, so its edges are less sure."]}, "run_times": ["structure search with the learned potential PET-MAD and D3 (138 atoms): 275 s on 16 vCPUs (AMD EPYC).", "r²SCAN+rVV10 potentials and edges of a bulk crystal in our DFT code, 2 runs (2 to 6 atoms): 4 s each on 16 vCPUs (AMD EPYC).", "HSE06 band edges of a bulk crystal in our DFT code, 2 runs (2 to 6 atoms): 5 to 6 s each on 16 vCPUs (AMD EPYC).", "r²SCAN+rVV10 relaxation of a slab in our DFT code, 3 runs (66 to 138 atoms): 50 to 555 s each on 16 vCPUs (Intel Xeon).", "r²SCAN+rVV10 single point of a slab in our DFT code, 3 runs (66 to 138 atoms): 65 to 192 s each on 16 vCPUs (Intel Xeon)."]}